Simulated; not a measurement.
{"material": "I4/mcm TiSb₂(112) on P4₂/mnm MgF₂(101)", "family": "metals on semiconductors and insulators", "design": {"substrate": "MgF2", "film": "TiSb2", "fit": 1}, "method": "One abrupt interface between two stoichiometric slabs in vacuum, at 0 K, with the film strained to the substrate. Indices are on the axes of each space group's standard setting. Each crystal was relaxed beforehand in r²SCAN+rVV10 in VASP. The learned potential PET-MAD ranked its faces and endings, and with D3 chose the arrangement, and but for magnetic metals and some other magnets set the film's thinning and inner displacements and each slab's far face, which DFT holds as they are. r²SCAN+rVV10 in our DFT code (PAW, 480 eV, dipole correction) relaxed up to 6 Å on each side of the interface, and the same atoms of each slab alone, for up to three pairs of endings. The values are those of the pair with the highest work of separation less the cost of its two cuts, which is the potential's less what the bare slabs gain in DFT. Band edges are those of the unstrained bulk crystals in HSE06, plus any spin–orbit shift from r²SCAN in VASP, lined up by the atoms' potentials in each slab's middle, and followed to the interface along any field there.", "check_against_measurements": {"summary": "The barriers were compared with published measurements on 249 pairs, whatever face was measured and with a pair's two barriers related by its measured gap, and were 0.45 eV off for electrons and 0.53 for holes (root mean square), with the largest misses on wide gaps. Their differences between two substrates under one metal beat predicting none, though for electrons only narrowly without the gaps of over 5 eV, but those between two metals on one substrate didn't: they were 0.44 eV off against 0.38, though 70% of those measured at 0.2 eV or more had the right sign. The works were compared with those of 62 pairs, mostly from liquid drops on ceramics or glass and then raised by 28% (the median by which the solid metals' calculated surface energies exceed their liquids' measured surface tensions), and were 0.76 J/m² too high on average, most of all on nitrides, SiC and diamond, and their differences were worse than predicting none (1.04 against 0.54 J/m²). The dipole is unchecked. Where two metals' barriers were calculated to differ by 0.65 eV or more, the measured difference was typically a third of that, so a ranking of metals is the calculation's, and may not hold in real contacts. The 25 electron barriers that were calculated at 0.6 eV or less, with 1.5 eV or more for holes, were 0.5 eV too low on average. About a fifth of the library was added after this comparison: most of its magnets, ordered alloys and semimetals, every crystal of over 24 atoms, and those with Pr, Nd or a noble gas. Eleven electron barriers with those metals, seven of them Cr's, were then 0.77 eV off, or 0.43 without Cr on BN, which was 2.2 eV too low. Three more were stopped unfinished.", "properties": {"electron barrier": {"bar": "missed, with an error in a change of substrate of 0.63 eV, against a bar of 0.40 and 1.31 for predicting no change", "least_change_taken_as_resolved": "0.65 eV"}, "hole barrier": {"bar": "missed, with an error in a change of substrate of 0.80 eV, against a bar of 0.40 and 1.71 for predicting no change", "least_change_taken_as_resolved": "0.8 eV"}}, "failed": {"a barrier's change between two metals on one substrate": "an error of 0.44 eV, against a bar of 0.40 and 0.38 for predicting no change", "work of separation": "an error in a change of 1.04 J/m², against a bar of 0.45 and 0.54 for predicting no change"}}, "known_limit": "Against measurements of liquid metals on crystals with a gap, this method's works of separation did worse than predicting no change. They are those of ideal, clean faces, and can be many times the measured ones, above all on diamond, SiC and nitrides.", "warnings": ["Nothing tests how far the two crystals would react in time, or whether this interface could be grown. Other faces, endings or oxygen contents can give very different values."], "substrate": {"formula": "MgF2", "space_group": "P4_2/mnm", "lattice_lengths_A": [4.586, 4.586, 3.027], "face": "(101)", "cells_in_the_ending": 1, "outer_planes_before_relaxing": "F₂, Mg₂ at 0.8 Å, F₂ at 1.5 Å, F₂ at 2.5 Å", "on_the_relaxed_bare_face": "each element's outermost atom lies at a depth of 0.0 Å for F and 0.8 Å for Mg", "hse06_gap_eV": 9.63, "r2scan_rvv10_gap_without_spin_orbit_coupling_eV": 8.14, "spin_orbit_coupling_included": false, "bare_ionisation_energy_eV": 10.65, "bare_electron_affinity_eV": 1.02}, "film": {"formula": "TiSb2", "space_group": "I4/mcm", "lattice_lengths_A": [6.677, 6.677, 5.785], "face": "(112)", "cells_in_the_ending": 1, "outer_planes_before_relaxing": "Sb, Ti₂Sb₂ at 0.7 Å, Sb at 1.5 Å, Sb at 2.5 Å", "on_the_relaxed_bare_face": "each element's outermost atom lies at a depth of 0.0 Å for Sb and 0.9 Å for Ti", "note": "The lattice lengths are the unstrained crystal's, and the bare levels the strained film's.", "bare_work_function_eV": 4.51}, "fit": "1 cell of TiSb₂(112) on 2 of MgF₂(101), with [11-1] along [10-1], in 50.4 Å² and 126 atoms; the film is strained by −0.8% and −2.9% in the plane and +1.8% along its normal", "values": {"electron_barrier_eV": 2.87, "hole_barrier_eV": 6.76, "work_of_separation_J_per_m2": 0.53, "shortest_distance_across_A": 2.17, "interface_dipole_eV": 0.62}, "standard_errors": {}, "definitions": {"electron_barrier_eV": "The substrate's conduction edge less the Fermi level.", "hole_barrier_eV": "The Fermi level less the substrate's valence edge.", "work_of_separation_J_per_m2": "The energy to part the interface into two relaxed slabs, with the film still strained.", "shortest_distance_across_A": "The shortest distance between an atom of the substrate and one of the film.", "interface_dipole_eV": "How far joining raises the film's levels against the substrate's, from where a common vacuum level puts them."}, "search": ["the learned potential PET-MAD, with D3's dispersion, relaxed 48 placings of 3 pairs of endings, and has a work of separation of 0.69 J/m² for this one", "MgF₂ ends, before relaxing and in one cell of its face, in F₂, Mg₂ at 0.8 Å, F₂ at 1.5 Å, F₂ at 2.5 Å", "TiSb₂ ends, before relaxing and in one cell of its face, in Sb, Ti₂Sb₂ at 0.7 Å, Sb at 1.5 Å, Sb at 2.5 Å"], "other_endings": ["in the same DFT with TiSb₂ ending in TiSb, Sb at 0.7 Å, Sb at 1.7 Å, Ti₂Sb₂ at 2.5 Å (the cut goes through a plane of Ti₂Sb₂, and leaves it partly filled, with TiSb), which ranks 0.10 J/m² behind: electron barrier 2.91 eV, hole barrier 6.72 eV, dipole +0.35 eV and work of separation 0.42 J/m², with a bare work function of 4.29 eV for TiSb₂ and Ti–F nearest across (its joined cell's furthest atom, of Sb, moved 1.05 Å)", "in the same DFT with TiSb₂ ending in Sb, Sb at 1.0 Å, Ti₂Sb₂ at 1.7 Å, Sb at 2.5 Å, which ranks 0.29 J/m² behind: electron barrier 3.97 eV, hole barrier 5.66 eV, dipole −0.17 eV and work of separation 0.29 J/m², with a bare work function of 4.82 eV for TiSb₂ and Sb–F nearest across (its joined cell's furthest atom, of Sb, moved 0.77 Å)"], "bonding": "shortest distance across 2.17 Å (Ti–F, the film's atom first); contacts within 1.17 times their covalent radii and 0.7 Å of both atoms' shortest: Ti–F 4.0 per nm² at 2.17–2.21 Å, Sb–Mg 4.0 per nm² at 2.84–3.21 Å", "structure": {"cell_A": [[0.0, 5.495, 0.0], [-9.173, 0.0, 0.0], [0.0, 0.0, 46.08]], "symbols": "F F Mg Mg F F F F Mg Mg F F F F Mg Mg F F F F Mg Mg F F F F Mg Mg F F F F Mg Mg F F F F Mg Mg F F F F Mg Mg F F F F Mg Mg F F F F Mg Mg F F F F Mg Mg F F F F Mg Mg F F F F Mg Mg F F F F Mg Mg F F F F Mg Mg F F F F Mg Mg F F Sb Ti Ti Sb Sb Sb Sb Ti Ti Sb Sb Sb Sb Ti Ti Sb Sb Sb Sb Ti Ti Sb Sb Sb Sb Ti Ti Sb Sb Sb", "substrate_atoms": 96, "positions_from_the_learned_potential_A": [[-3.21, 5.0, 6.81], [-3.68, 2.26, 6.81], [-4.46, 0.72, 7.6], [-2.42, 3.47, 7.6], [-1.4, 1.84, 8.26], [-0.9, 4.58, 8.26], [-3.2, 3.35, 9.39], [-3.68, 0.6, 9.39], [-4.61, 4.5, 10.1], [-2.27, 1.75, 10.1], [-1.4, 0.16, 10.86], [-0.9, 2.9, 10.86], [-3.2, 1.68, 11.87], [-3.68, 4.43, 11.87], [-4.59, 2.84, 12.64], [-2.29, 0.09, 12.64], [-1.39, 4.0, 13.4], [-0.9, 1.25, 13.4], [-3.2, 0.01, 14.4], [-3.68, 2.76, 14.4], [-4.59, 1.17, 15.16], [-2.29, 3.92, 15.16], [-1.39, 2.33, 15.93], [-0.9, 5.08, 15.93], [-3.2, 3.84, 16.92], [-3.68, 1.1, 16.92], [-4.59, 5.0, 17.69], [-2.29, 2.25, 17.69], [-1.39, 0.66, 18.45], [-0.9, 3.41, 18.45], [-3.2, 2.18, 19.45], [-3.68, 4.92, 19.45], [-4.59, 3.33, 20.22], [-2.29, 0.59, 20.22], [-1.4, 4.48, 20.99], [-0.9, 1.74, 21.01], [-3.17, 0.52, 22.02], [-3.69, 3.27, 22.02], [-4.59, 1.66, 22.74], [-2.29, 4.42, 22.76], [-1.39, 2.84, 23.54], [-0.82, 0.0, 23.47], [-3.19, 4.33, 24.65], [-3.74, 1.6, 24.53], [-4.66, 5.47, 25.26], [-2.24, 2.66, 25.28], [-1.54, 0.99, 25.79], [-0.7, 3.82, 26.25], [-7.79, 5.0, 6.81], [-8.26, 2.26, 6.81], [-9.04, 0.72, 7.6], [-7.01, 3.47, 7.6], [-5.99, 1.84, 8.26], [-5.48, 4.58, 8.26], [-7.78, 3.35, 9.39], [-8.27, 0.6, 9.39], [-0.02, 4.5, 10.1], [-6.86, 1.75, 10.1], [-5.98, 0.16, 10.86], [-5.48, 2.9, 10.86], [-7.78, 1.68, 11.87], [-8.27, 4.43, 11.87], [0.0, 2.84, 12.64], [-6.88, 0.09, 12.64], [-5.97, 4.0, 13.4], [-5.49, 1.25, 13.4], [-7.78, 0.01, 14.4], [-8.27, 2.76, 14.4], [0.0, 1.17, 15.16], [-6.88, 3.92, 15.16], [-5.97, 2.33, 15.93], [-5.49, 5.08, 15.93], [-7.78, 3.84, 16.92], [-8.27, 1.1, 16.92], [0.0, 5.0, 17.69], [-6.88, 2.25, 17.69], [-5.97, 0.66, 18.45], [-5.49, 3.41, 18.45], [-7.78, 2.18, 19.45], [-8.27, 4.92, 19.45], [0.0, 3.33, 20.22], [-6.88, 0.59, 20.22], [-5.99, 4.48, 20.99], [-5.49, 1.74, 21.0], [-7.75, 0.54, 22.02], [-8.29, 3.27, 22.03], [-0.01, 1.66, 22.76], [-6.89, 4.42, 22.73], [-5.96, 2.85, 23.51], [-5.47, 0.03, 23.48], [-7.73, 4.37, 24.62], [-8.32, 1.64, 24.61], [-0.05, 5.46, 25.3], [-6.82, 2.72, 25.23], [-6.01, 1.16, 25.87], [-5.67, 3.99, 26.33], [-3.11, 5.47, 39.27], [-0.74, 4.43, 38.36], [-5.48, 4.43, 38.36], [-9.14, 1.76, 38.67], [-6.26, 1.75, 38.66], [-3.11, 2.81, 37.91], [-7.7, 4.4, 36.7], [-5.37, 2.92, 35.98], [-0.85, 2.91, 35.98], [-4.52, 0.19, 35.99], [-1.7, 0.19, 35.99], [-7.7, 1.38, 35.25], [-3.11, 2.93, 34.22], [-0.8, 1.4, 33.48], [-5.42, 1.41, 33.48], [-9.11, 4.14, 33.47], [-6.28, 4.16, 33.48], [-3.09, 5.38, 32.75], [-7.68, 1.41, 31.68], [-5.35, 5.36, 31.02], [-0.84, 5.38, 30.94], [-4.51, 2.62, 30.99], [-1.67, 2.64, 30.95], [-7.7, 3.87, 30.16], [-3.1, 5.43, 29.04], [-0.75, 3.84, 28.39], [-5.47, 3.94, 28.47], [-9.07, 1.05, 28.38], [-6.24, 1.19, 28.63], [-3.16, 2.58, 27.96]], "relaxed_positions_A": [[-3.21, 5.0, 6.81], [-3.68, 2.26, 6.81], [-4.46, 0.72, 7.6], [-2.42, 3.47, 7.6], [-1.4, 1.84, 8.26], [-0.9, 4.58, 8.26], [-3.2, 3.35, 9.39], [-3.68, 0.6, 9.39], [-4.61, 4.5, 10.1], [-2.27, 1.75, 10.1], [-1.4, 0.16, 10.86], [-0.9, 2.9, 10.86], [-3.2, 1.68, 11.87], [-3.68, 4.43, 11.87], [-4.59, 2.84, 12.64], [-2.29, 0.09, 12.64], [-1.39, 4.0, 13.4], [-0.9, 1.25, 13.4], [-3.2, 0.01, 14.4], [-3.68, 2.76, 14.4], [-4.59, 1.17, 15.16], [-2.29, 3.92, 15.16], [-1.39, 2.33, 15.93], [-0.9, 5.08, 15.93], [-3.2, 3.84, 16.92], [-3.68, 1.1, 16.92], [-4.59, 5.0, 17.69], [-2.29, 2.25, 17.69], [-1.39, 0.66, 18.45], [-0.9, 3.41, 18.45], [-3.2, 2.18, 19.45], [-3.68, 4.92, 19.45], [-4.59, 3.33, 20.22], [-2.29, 0.59, 20.22], [-1.41, 4.47, 20.98], [-0.89, 1.73, 20.99], [-3.17, 0.53, 22.0], [-3.7, 3.27, 22.0], [-4.59, 1.66, 22.75], [-2.3, 4.42, 22.77], [-1.39, 2.83, 23.52], [-0.81, -0.01, 23.45], [-3.19, 4.32, 24.62], [-3.73, 1.61, 24.51], [-4.64, 5.47, 25.29], [-2.22, 2.67, 25.29], [-1.57, 0.97, 25.74], [-0.71, 3.82, 26.22], [-7.79, 5.0, 6.81], [-8.26, 2.26, 6.81], [-9.04, 0.72, 7.6], [-7.01, 3.47, 7.6], [-5.99, 1.84, 8.26], [-5.48, 4.58, 8.26], [-7.78, 3.35, 9.39], [-8.27, 0.6, 9.39], [-0.02, 4.5, 10.1], [-6.86, 1.75, 10.1], [-5.98, 0.16, 10.86], [-5.48, 2.9, 10.86], [-7.78, 1.68, 11.87], [-8.27, 4.43, 11.87], [0.0, 2.84, 12.64], [-6.88, 0.09, 12.64], [-5.97, 4.0, 13.4], [-5.49, 1.25, 13.4], [-7.78, 0.01, 14.4], [-8.27, 2.76, 14.4], [0.0, 1.17, 15.16], [-6.88, 3.92, 15.16], [-5.97, 2.33, 15.93], [-5.49, 5.08, 15.93], [-7.78, 3.84, 16.92], [-8.27, 1.1, 16.92], [0.0, 5.0, 17.69], [-6.88, 2.25, 17.69], [-5.97, 0.66, 18.45], [-5.49, 3.41, 18.45], [-7.78, 2.18, 19.45], [-8.27, 4.92, 19.45], [0.0, 3.33, 20.22], [-6.88, 0.59, 20.22], [-6.0, 4.48, 20.97], [-5.48, 1.74, 20.98], [-7.75, 0.55, 22.0], [-8.28, 3.27, 22.0], [-0.01, 1.66, 22.77], [-6.9, 4.43, 22.75], [-5.98, 2.85, 23.51], [-5.44, 0.01, 23.48], [-7.74, 4.36, 24.59], [-8.33, 1.63, 24.59], [-0.05, 5.46, 25.32], [-6.84, 2.73, 25.25], [-6.0, 1.17, 25.82], [-5.71, 4.02, 26.33], [-3.1, 5.41, 39.3], [-0.73, 4.37, 38.39], [-5.46, 4.37, 38.39], [-9.12, 1.69, 38.7], [-6.25, 1.69, 38.69], [-3.1, 2.74, 37.94], [-7.68, 4.34, 36.73], [-5.35, 2.85, 36.01], [-0.84, 2.85, 36.01], [-4.51, 0.13, 36.02], [-1.68, 0.12, 36.02], [-7.68, 1.32, 35.28], [-3.1, 2.87, 34.25], [-0.79, 1.34, 33.51], [-5.4, 1.34, 33.5], [-9.1, 4.08, 33.5], [-6.27, 4.1, 33.51], [-3.08, 5.33, 32.79], [-7.67, 1.4, 31.71], [-5.33, 5.36, 31.05], [-0.85, 5.39, 30.97], [-4.49, 2.62, 31.05], [-1.66, 2.62, 30.98], [-7.69, 3.88, 30.23], [-3.1, 5.38, 29.05], [-0.71, 3.82, 28.43], [-5.48, 3.93, 28.49], [-9.05, 1.02, 28.35], [-6.23, 1.18, 28.67], [-3.16, 2.57, 27.97]], "largest_force_eV_per_A": 0.009}, "run_times": ["structure search with the learned potential PET-MAD and D3 (126 atoms): 362 s on 16 vCPUs (AMD EPYC).", "r²SCAN+rVV10 potentials and edges of a bulk crystal in our DFT code (6 atoms): 3 s on 16 vCPUs (AMD EPYC).", "HSE06 band edges of a bulk crystal in our DFT code (6 atoms): 5 s on 16 vCPUs (Intel Xeon).", "r²SCAN+rVV10 relaxation of a slab in our DFT code, 7 runs (30 to 126 atoms): 40 to 560 s each on 16 vCPUs (AMD EPYC, Intel Xeon).", "r²SCAN+rVV10 single point of a slab in our DFT code, 7 runs (30 to 126 atoms): 28 to 209 s each on 16 vCPUs (AMD EPYC, Intel Xeon)."]}